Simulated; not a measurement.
{"formula": "CaMg2Ir", "space_group": "Pnma", "property": "Bader charges", "method": {"name": "r²SCAN, with Bader's analysis of the density", "program": "our DFT code", "known_error": "In our tests on over 100 crystals, our DFT code's and VASP's mean charges of an element differed by 0.01 e in the median, and by about 0.3 e at most, in perchlorates, where our DFT code's match a calculation with all the electrons."}, "notes": ["A Bader charge is not an oxidation state: in a salt it's usually smaller, and in an alloy it also counts how the atoms share the space.", "Our own script averages the atoms' charges, and gives any maximum of the density on a bond between two like atoms of a non-metal or metalloid to those atoms.", "Electrons between the atoms, as in an electride, count as an atom's unless the density has a maximum there.", "The values leave out spin–orbit coupling."], "caution": "The crystal's structure or ground state is in some doubt; see the notes after the results.", "values": {"mean_charges_e": {"Ca": 1.3, "Mg": 1.34, "Ir": -3.97}, "mean_basin_volumes_Å3": {"Ca": 15.1, "Mg": 9.1, "Ir": 52.9}}, "structure": {"cell": {"a": 7.859, "b": 7.803, "c": 5.619}, "sites": [["Ca", "4c", 0.0329, 0.25, 0.0979], ["Mg", "8d", 0.1647, 0.0587, 0.606], ["Ir", "4c", 0.373, 0.25, 0.8867]], "relaxed_in": "r²SCAN", "starting_structure": "a guess, made by putting other elements into another crystal's structure, and relaxing or resizing it with learned potentials"}, "ground_state": {"method": "r²SCAN", "program": "our DFT code", "energy_above_hull_meV_per_atom": 0, "magnetic_order": "none"}, "notes_on_the_results": {"notes": ["The remaining notes are on the crystal's structure and ground state.", "Learned potentials relaxed some other structures of this formula and put them higher, and DFT didn't calculate them, so one may still be lower."]}, "run_times": {"this_property": ["Our DFT code, r²SCAN single point with Bader charges (16 atoms, 250 k-points): 17 s on 16 vCPUs (AMD EPYC)."]}}